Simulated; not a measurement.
{"formula": "Fr2TlAuCl6", "space_group": "Fm-3m", "property": "orbital make-up of the electronic states", "method": {"name": "r²SCAN+rVV10, with Löwdin's projections of the states", "program": "our DFT code", "known_error": "In our tests on 61 crystals, our DFT code and VASP agreed within 0.05 eV on a centre and 1 point on a share nine times in ten, but another choice of orbitals often changes a share by 10 to 60% of itself, and typically moves a centre by 0.1 eV, or by 0.3 for an early metal's d and 0.7 for a metal's p."}, "notes": ["Our DFT code projects the states on free atoms' orbitals, made orthogonal by Löwdin's method, and our own script averages over energy, so counts and shares are approximate.", "A shell's centre is the mean energy of the middle 80% of its filled states, over all its element's atoms, and its marks are the means around their 10% and 90% points. Its count includes its share of the bonds, so a formally empty shell has one too.", "Energies are from the Fermi level, and states are counted down to −12 eV, or −17 for Tl 6s, Tl 6p and Cl 3p. A shell may have gaps between its marks, so its centre is a mean and needn't be a level. Weight in a distant band can pull a mark far out, and the centre too.", "Densities of states are of both spins, and are converged to about 5%, except beside narrow peaks and in dips. Those at the Fermi level are averaged over about 0.1 eV, so beside a steep edge they take in its tail.", "The empty d shell of Fr isn't projected on, though those of Ca, Sr and Ba are. So the other atoms' figures take in part of that weight, and can read up to about a fifth higher than they would beside one of those three.", "The rest of the states lies in shells that aren't named, such as most elements' outer s, or in no orbital, as between the atoms. Most metals' empty p shells aren't projected on, so their neighbours' counts and shares take in part of that weight.", "These states are calculated without spin–orbit coupling, which would split Au 5d and Tl 6p.", "The remaining notes are on the crystal's structure and ground state.", "Nearly all the compounds of Fr from which the hull is built are copies of like elements' compounds, so a missing competing phase is likelier than usual."], "caution": "The crystal's structure or ground state is in some doubt; see the notes after the results.", "structure": {"cell": {"a": 10.574}, "sites": [["Fr", "8c", 0.25, 0.25, 0.25], ["Tl", "4a", 0, 0, 0], ["Au", "4b", 0.5, 0.5, 0.5], ["Cl", "24e", 0.2549, 0, 0]], "relaxed_in": "r²SCAN+rVV10", "starting_structure": "a guess, made by putting other elements into another crystal's structure, with its cell estimated from like compounds, by learned potentials and a fit to DFT's volumes"}, "values": {"filled_shells": {"Tl 6s": {"electrons_per_atom": 1.3, "centre_eV": -5.37, "lower_mark_eV": -10.1, "upper_mark_eV": -1.1}, "Tl 6p": {"electrons_per_atom": 1.2, "centre_eV": null, "lower_mark_eV": null, "upper_mark_eV": -1.7}, "Au 5d": {"electrons_per_atom": 9.5, "centre_eV": -3.07, "lower_mark_eV": -4.8, "upper_mark_eV": -1.0}, "Cl 3p": {"electrons_per_atom": 5.5, "centre_eV": -2.81, "lower_mark_eV": -5.2, "upper_mark_eV": -1.7}}, "states_at_the_fermi_level_per_eV_per_atom": 0.27, "mean_states_per_eV_per_atom_in_ranges_from_the_fermi_level": {"−1.5 to 0 eV": 0.22, "−0.3 to 0 eV": 0.29, "0 to 0.3 eV": 0.12, "0 to 1.5 eV": 0.1}, "shares_at_the_fermi_level_percent": {"Cl 3p": 53, "Au 5d": 37, "Tl 6s": 3, "Tl 6p": 1, "the rest": 5}, "states_at_the_fermi_level_per_eV_per_atom_of_its_element": {"Tl 6s": 0.091, "Tl 6p": 0.04, "Au 5d": 1.03, "Cl 3p": 0.24}}, "ground_state": {"method": "r²SCAN+rVV10", "program": "our DFT code", "energy_above_hull_meV_per_atom": 49, "magnetic_order": "none"}, "notes_on_the_results": {"notes": ["Part of Tl 6p lies far down, among the s bands, which pull its lower mark down to −15.2 eV, and can pull its centre too, which comes out at −7.85 eV, so neither is given as a value.", "Within 1.5 eV of the Fermi level the density of states, per eV and atom and averaged over about 0.1 eV, is highest (0.38) at −0.45 eV. It stays above half of that from −0.62 to +0.08 eV. Within 1.5 eV of the Fermi level it is lowest (0.069) at +0.25 eV.", "The remaining notes are on the crystal's structure and ground state.", "In our runs, under 1% of the halogen-rich crystals that began from a measured structure were metals without moments. So the real crystal may distort, split its valences or take moments, and have a gap, though HSE06 seldom opened one in such a metal's own structure."]}, "run_times": {"this_property": ["Our DFT code, r²SCAN+rVV10 single point with density of states (10 atoms, 6×6×6 k-mesh, 11×11×11 k-mesh for the density of states): 18 s on 16 vCPUs (Intel Xeon)."]}}